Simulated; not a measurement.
{"subject": "Diffusion of the Al vacancy along the coincidence interface of Al3Sc(111) with O-terminated α-quartz SiO2(0001)", "series": ["Vacancies, alone or with a guest, diffusing along the coincidence interface of Al3Sc(111) with O-terminated α-quartz SiO2(0001), in which the moving element changes", "Diffusion of the Al vacancy along interfaces of Al3Sc (L12), in which the liner or cap changes"], "method": "Plane-wave PAW r²SCAN, at a cutoff of 540 eV, with no spin–orbit coupling, zero-point energy, tunnelling or entropy. The periodic cell has 148 sites and one defect, 10.0 Å from its images. Its size is fixed, as are the atoms at its second interface, 15.5 Å away through the Al3Sc and 10.6 Å on the other side. The perfect crystal's cell has 108 sites, and meshes that are about as dense. A learned potential proposed the defect's forms and the hops between them, some of several atoms at once, from 4.5 Å into the Al3Sc, where heights are negative, to 1.0 Å beyond the interface. An optimiser of ours then relaxed on r²SCAN's forces the forms that might be lowest, and the forms and saddles of the lowest routes, aiming at 0.03 eV/Å, on 4 k-points and with a Gaussian smearing of 0.25 eV. Those runs had no spin. Hops in which atoms pass from site to site in a ring round the cell, or that take an antisite about half its width from the rest of the defect, were left out. Each relaxed hop was traced from end to end, in steps that move no atom by more than about 1 Å, so a short one may have no points but its ends and its top. No frequencies were calculated. Each energy is a single point on 27 k-points, with a search for lower electronic states, extrapolated from a smearing of 0.15 eV. There the program solves a few k-points and interpolates to the rest, and the search's trials take a coarser mesh. The other methods are such single points on r²SCAN's deciding structures, on 27 k-points, scaled to their own volume of Al3Sc: PBEsol (510 eV, lengths × 0.9961) and RPBE (510 eV, lengths × 1.0128). Lengths, charges and moments are r²SCAN's. A route is a chain of hops that carries the defect on without end, at least partly along the named direction, and its migration barrier is its highest point over that defect's lowest form. Either element could hop into the vacancy, making antisites near it (up to three in the search's starts), so the defect is any such group that lacks one Al atom, and it travels whole. Routes that need a second vacancy are left out. The clean interface has the crystal's composition, and a strongly bound defect may mean that a real one doesn't. Each migration barrier counts from the lowest state in its own cell, so where the interface binds the mover it can have a higher one than the crystal and still carry more.", "known_errors": "In random cases without a gap, a second search, twice as hard and on another potential, changed the easiest direction's value by 0.03 eV on average (2% of the mean value), and by over 0.1 eV in 4 of 32, and the other direction's by 0.02 eV on average (1% of the mean value), and by over 0.1 eV in 3 of 32. In tests, mostly of metals' grain boundaries, a new search in a cell of about twice the area changed the easiest direction's value by 0.15 eV on average (8% of the mean value), and by over 0.1 eV in 7 of 12, and the other direction's by 0.13 eV on average (6% of the mean value), and by over 0.1 eV in 3 of 11. One ordered boundary or interface at 0 K isn't a real one, which is more disordered and has many routes. ", "lab_check": "This sort missed its lab check, of activation energies along wires' interfaces. Differences between liners or caps were off by 0.39 eV, or 128% of their measured size. Real liners and caps are often amorphous, and ours are crystals.", "clean_interface": {"method": "r²SCAN", "surface_cells_of_wire_and_partner": [3, 4], "angle_between_their_shortest_lattice_vectors_deg": 30.0, "wire_strain_percent": 0, "partner_principal_strains_percent": [1.7, 1.7], "wire_thickness_A": 15.5, "partner_thickness_A": 10.6, "wire_atoms_in_a_full_layer": 12, "wire_atoms_added_at_the_interface": 8, "wires_outer_layers": [{"atoms": 8, "spacing_from_the_partners_first_layer_A": 1.27}], "pairs_across_the_interface": {"Al-O": {"shortest_A": 1.75, "within_2.24_A": {"pairs_per_nm2": 10.4, "mean_A": 1.86}}, "Al-Si": {"shortest_A": 2.98}, "Sc-O": {"shortest_A": 2.05, "within_2.83_A": {"pairs_per_nm2": 6.9, "mean_A": 2.21}}, "Sc-Si": {"shortest_A": 3.06, "within_3.37_A": {"pairs_per_nm2": 2.3, "mean_A": 3.07}}}, "work_of_parting_one_layer_within_the_wire_J_m2": 2.08, "partner": "Every layer of it has distorted, by 0.23 to 0.9 Å.", "found_by": "learned potentials' searches over translations and the number of the wire's formula units, with the lowest forms relaxed in r²SCAN. The orientation and termination were chosen, and the interface was kept sharp."}, "in_the_perfect_crystal": [{"defect": "the Al vacancy", "searched": {"PET-MAD": {"starts": 78, "forms": 46, "paths": 24}, "r²SCAN": {"forms": 7, "paths": 1}}, "forms": [{"form": "A", "emptiest_Al_site_before_it_was_emptied": {"neighbours_A": {"Sc": [2.89, 2.89, 2.89, 2.89], "Al": [2.89, 2.89, 2.89, 2.89, 2.89, 2.89, 2.89, 2.89]}, "next_atom_beyond_those_A": 4.09, "Voronoi_volume_A3": 17.1}, "nearest_atom_to_that_site_now_A": 2.86, "over_the_lowest_form_eV": {"r²SCAN": 0.0}}, {"form": "B", "antisites": ["Sc on Al, 2.9 Å from the empty site"], "element_of_the_empty_site": "Sc", "emptiest_Sc_site_before_it_was_emptied": {"neighbours_A": {"Al": [2.89, 2.89, 2.89, 2.89, 2.89, 2.89, 2.89, 2.89, 2.89, 2.89, 2.89, 2.89]}, "next_atom_beyond_those_A": 4.09, "Voronoi_volume_A3": 17.1}, "nearest_atom_to_that_site_now_A": 2.6, "over_the_lowest_form_eV": {"r²SCAN": 1.49}}, {"form": "C", "antisites": ["Sc on Al, 5.0 Å from the empty site"], "element_of_the_empty_site": "Sc", "emptiest_Sc_site_before_it_was_emptied": {"neighbours_A": {"Al": [2.89, 2.89, 2.89, 2.89, 2.89, 2.89, 2.89, 2.89, 2.89, 2.89, 2.89, 2.89]}, "next_atom_beyond_those_A": 4.09, "Voronoi_volume_A3": 17.1}, "nearest_atom_to_that_site_now_A": 2.81, "over_the_lowest_form_eV": {"r²SCAN": 1.73}}, {"form": "D", "antisites": ["Al on Sc, 2.9 Å from the empty site", "Sc on Al, 5.8 Å from the empty site"], "element_of_the_empty_site": "Al", "emptiest_Al_site_before_it_was_emptied": {"neighbours_A": {"Sc": [2.89, 2.89, 2.89, 2.89], "Al": [2.89, 2.89, 2.89, 2.89, 2.89, 2.89, 2.89, 2.89]}, "next_atom_beyond_those_A": 4.09, "Voronoi_volume_A3": 17.1}, "nearest_atom_to_that_site_now_A": 2.59, "over_the_lowest_form_eV": {"r²SCAN": 2.69}}, {"form": "E", "antisites": ["Al on Sc, 2.9 Å from the empty site", "Sc on Al, 2.9 Å from the empty site"], "element_of_the_empty_site": "Al", "emptiest_Al_site_before_it_was_emptied": {"neighbours_A": {"Sc": [2.89, 2.89, 2.89, 2.89], "Al": [2.89, 2.89, 2.89, 2.89, 2.89, 2.89, 2.89, 2.89]}, "next_atom_beyond_those_A": 4.09, "Voronoi_volume_A3": 17.1}, "nearest_atom_to_that_site_now_A": 2.3, "over_the_lowest_form_eV": {"r²SCAN": 2.73}}, {"form": "F", "antisites": ["Al on Sc, 2.9 Å from the empty site", "Sc on Al, 4.1 Å from the empty site"], "element_of_the_empty_site": "Al", "emptiest_Al_site_before_it_was_emptied": {"neighbours_A": {"Sc": [2.89, 2.89, 2.89, 2.89], "Al": [2.89, 2.89, 2.89, 2.89, 2.89, 2.89, 2.89, 2.89]}, "next_atom_beyond_those_A": 4.09, "Voronoi_volume_A3": 17.1}, "nearest_atom_to_that_site_now_A": 2.45, "over_the_lowest_form_eV": {"r²SCAN": 2.78}}, {"form": "G", "antisites": ["Al on Sc, 2.9 Å from the empty site", "Sc on Al, 5.0 Å from the empty site"], "element_of_the_empty_site": "Al", "emptiest_Al_site_before_it_was_emptied": {"neighbours_A": {"Sc": [2.89, 2.89, 2.89, 2.89], "Al": [2.89, 2.89, 2.89, 2.89, 2.89, 2.89, 2.89, 2.89]}, "next_atom_beyond_those_A": 4.09, "Voronoi_volume_A3": 17.1}, "nearest_atom_to_that_site_now_A": 2.51, "over_the_lowest_form_eV": {"r²SCAN": 2.91}}], "main_hops": [{"hop": 1, "between_forms": ["A", "A"], "atoms_that_move_A": [["Al", 2.83]], "Al_at_the_top": {"neighbours_A": {"Al": [2.54, 2.54, 2.95, 2.95], "Sc": [2.77, 2.77]}, "next_atom_beyond_those_A": 3.44, "Voronoi_volume_A3": 21.6, "Bader_charge_e": -0.72}, "top_over_its_two_ends_eV": {"r²SCAN": [1.05, 1.05]}, "top_over_the_lowest_form_eV": {"r²SCAN": 1.05}}], "lowest_route_in_any_direction": {"hops_in_a_repeat": 2, "repeat_A": 4.09, "highest_hop": 1, "migration_barrier_eV": {"r²SCAN": 1.05, "PBEsol": 0.99, "RPBE": 0.91}}}], "at_the_interface": [{"defect": "the Al vacancy", "searched": {"PET-MAD": {"starts": 798, "forms": 259, "paths": 164}, "r²SCAN": {"forms": 13, "paths": 7, "further_tops_looked_at": 4}}, "forms": [{"form": "A", "emptiest_Al_site_before_it_was_emptied": {"height_A": -0.8, "neighbours_A": {"O": [1.89]}, "next_atom_beyond_those_A": 2.56, "Voronoi_volume_A3": 19.0}, "nearest_atom_to_that_site_now_A": 2.2, "over_the_lowest_form_eV": {"r²SCAN": 0.0}}, {"form": "B", "emptiest_Al_site_before_it_was_emptied": {"height_A": -0.8, "neighbours_A": {"O": [1.89]}, "next_atom_beyond_those_A": 2.56, "Voronoi_volume_A3": 19.0}, "nearest_atom_to_that_site_now_A": 2.24, "over_the_lowest_form_eV": {"r²SCAN": 0.14}}, {"form": "C", "emptiest_Al_site_before_it_was_emptied": {"height_A": -0.6, "neighbours_A": {"O": [1.83, 1.89]}, "next_atom_beyond_those_A": 2.59, "Voronoi_volume_A3": 15.4}, "nearest_atom_to_that_site_now_A": 1.9, "host_atoms_well_off_their_sites": 1, "over_the_lowest_form_eV": {"r²SCAN": 0.37}}, {"form": "D", "emptiest_Al_site_before_it_was_emptied": {"height_A": -0.8, "neighbours_A": {"O": [1.89]}, "next_atom_beyond_those_A": 2.56, "Voronoi_volume_A3": 19.0}, "nearest_atom_to_that_site_now_A": 1.84, "host_atoms_well_off_their_sites": 3, "over_the_lowest_form_eV": {"r²SCAN": 0.37}}, {"form": "E", "atoms_between_sites": ["Al", "O", "O", "Sc"], "element_of_the_empty_site": "Sc", "emptiest_Sc_site_before_it_was_emptied": {"height_A": -0.59, "neighbours_A": {"O": [2.06, 2.2]}, "next_atom_beyond_those_A": 2.79, "Voronoi_volume_A3": 18.4}, "nearest_atom_to_that_site_now_A": 1.88, "host_atoms_well_off_their_sites": 3, "over_the_lowest_form_eV": {"r²SCAN": 0.41}}, {"form": "F", "emptiest_Al_site_before_it_was_emptied": {"height_A": -0.6, "neighbours_A": {"O": [1.83, 1.89]}, "next_atom_beyond_those_A": 2.59, "Voronoi_volume_A3": 15.4}, "nearest_atom_to_that_site_now_A": 1.89, "host_atoms_well_off_their_sites": 1, "over_the_lowest_form_eV": {"r²SCAN": 0.46}}, {"form": "G", "antisites": ["Al on Sc, 4.5 Å from the empty site"], "atoms_between_sites": ["Al", "O", "O", "Sc"], "element_of_the_empty_site": "Al", "emptiest_Al_site_before_it_was_emptied": {"height_A": -0.48, "neighbours_A": {"O": [1.75, 1.96]}, "next_atom_beyond_those_A": 2.65, "Voronoi_volume_A3": 16.7}, "nearest_atom_to_that_site_now_A": 1.87, "host_atoms_well_off_their_sites": 3, "over_the_lowest_form_eV": {"r²SCAN": 0.47}}, {"form": "H", "antisites": ["Al on Sc, 2.8 Å from the empty site"], "atoms_between_sites": ["Al", "O", "O", "Sc"], "element_of_the_empty_site": "Al", "emptiest_Al_site_before_it_was_emptied": {"height_A": -0.6, "neighbours_A": {"O": [1.83, 1.89]}, "next_atom_beyond_those_A": 2.59, "Voronoi_volume_A3": 15.4}, "nearest_atom_to_that_site_now_A": 1.99, "host_atoms_well_off_their_sites": 2, "over_the_lowest_form_eV": {"r²SCAN": 0.57}}, {"form": "I", "emptiest_Al_site_before_it_was_emptied": {"height_A": -0.95, "neighbours_A": {"O": [1.94]}, "next_atom_beyond_those_A": 2.59, "Voronoi_volume_A3": 16.2}, "nearest_atom_to_that_site_now_A": 2.03, "host_atoms_well_off_their_sites": 1, "over_the_lowest_form_eV": {"r²SCAN": 0.6}}, {"form": "J", "emptiest_Al_site_before_it_was_emptied": {"height_A": -0.6, "neighbours_A": {"O": [1.83, 1.89]}, "next_atom_beyond_those_A": 2.59, "Voronoi_volume_A3": 15.4}, "nearest_atom_to_that_site_now_A": 1.95, "host_atoms_well_off_their_sites": 2, "over_the_lowest_form_eV": {"r²SCAN": 0.74}}, {"form": "K", "emptiest_Al_site_before_it_was_emptied": {"height_A": -0.6, "neighbours_A": {"O": [1.83, 1.89]}, "next_atom_beyond_those_A": 2.59, "Voronoi_volume_A3": 15.4}, "nearest_atom_to_that_site_now_A": 1.93, "host_atoms_well_off_their_sites": 3, "over_the_lowest_form_eV": {"r²SCAN": 0.89}}, {"form": "L", "emptiest_Al_site_before_it_was_emptied": {"height_A": -0.58, "neighbours_A": {"O": [1.77, 1.83]}, "next_atom_beyond_those_A": 2.7, "Voronoi_volume_A3": 16.3}, "nearest_atom_to_that_site_now_A": 1.75, "host_atoms_well_off_their_sites": 2, "over_the_lowest_form_eV": {"r²SCAN": 1.51}}], "main_hops": [{"hop": 1, "between_forms": ["J", "F"], "atoms_that_move_A": [["Al", 1.61], ["O", 0.97]], "Al_at_the_top": {"height_A": -0.74, "neighbours_A": {"O": [1.81]}, "next_atom_beyond_those_A": 2.5, "Voronoi_volume_A3": 17.2}, "top_over_its_two_ends_eV": {"r²SCAN": [0.28, 0.56]}, "top_over_the_lowest_form_eV": {"r²SCAN": 1.02}}, {"hop": 2, "between_forms": ["J", "K"], "atoms_that_move_A": [["Al", 1.16], ["O", 0.84]], "Al_at_the_top": {"height_A": -0.9, "neighbours_A": {"O": [1.92]}, "next_atom_beyond_those_A": 2.6, "Voronoi_volume_A3": 20.0}, "top_over_its_two_ends_eV": {"r²SCAN": [0.29, 0.13]}, "top_over_the_lowest_form_eV": {"r²SCAN": 1.02}}, {"hop": 3, "between_forms": ["L", "I"], "atoms_that_move_A": [["Al", 1.76], ["Sc", 0.9]], "Al_at_the_top": {"height_A": -0.56, "neighbours_A": {"O": [1.75]}, "next_atom_beyond_those_A": 2.42, "Voronoi_volume_A3": 19.2}, "top_over_its_two_ends_eV": {"r²SCAN": [0.08, 1.0]}, "top_over_the_lowest_form_eV": {"r²SCAN": 1.6}}, {"hop": 4, "between_forms": ["L", "A"], "atoms_that_move_A": [["Al", 2.96], ["Al", 1.41], ["O", 0.9]], "Al_at_the_top": {"height_A": -0.77, "neighbours_A": {"O": [1.78]}, "next_atom_beyond_those_A": 2.57, "Voronoi_volume_A3": 19.3}, "top_over_its_two_ends_eV": {"r²SCAN": [0.28, 1.8]}, "top_over_the_lowest_form_eV": {"r²SCAN": 1.8}}], "lowest_route_along_[10-1]": {"hops_in_a_repeat": 7, "repeat_A": {"[10-1]": 8.67, "[-12-1]": 5.01}, "highest_hop": 4, "migration_barrier_eV": {"r²SCAN": 1.8, "PBEsol": 1.57, "RPBE": 1.7}}, "lowest_route_along_[-12-1]": {"hops_in_a_repeat": 7, "repeat_A": {"[10-1]": 8.67, "[-12-1]": 5.01}, "highest_hop": 4, "migration_barrier_eV": {"r²SCAN": 1.8, "PBEsol": 1.57, "RPBE": 1.7}}}], "result": {"in the perfect crystal": {"migration_barrier_eV": {"r²SCAN": 1.05, "PBEsol": 0.99, "RPBE": 0.91}}, "along [10-1]": {"migration_barrier_eV": {"r²SCAN": 1.8, "PBEsol": 1.57, "RPBE": 1.7}}, "along [-12-1]": {"migration_barrier_eV": {"r²SCAN": 1.8, "PBEsol": 1.57, "RPBE": 1.7}}, "segregation_energy_eV_negative_if_bound": {"r²SCAN": -1.76, "PBEsol": -1.68, "RPBE": -1.7}, "easiest_top_over_the_lowest_state_in_the_perfect_crystal_eV": {"r²SCAN": 0.03, "PBEsol": -0.1, "RPBE": 0.0}, "easiest_direction_less_the_perfect_crystal_eV": {"r²SCAN": 0.74, "PBEsol": 0.58, "RPBE": 0.79}, "agreement": "The methods agree on the sign. In r²SCAN, PBEsol and RPBE the migration barrier is higher along the interface. They span 0.21 eV, or 27% of the largest.", "with_the_segregation_energy_counted": {"about": "That difference plus the segregation energy is the change in the activation energy of the flux that this defect carries, while it's dilute and in equilibrium with the perfect crystal. A strongly bound one soon fills its sites, and then gains less. Another defect may carry more.", "easiest_direction_less_the_perfect_crystal_eV": {"r²SCAN": -1.02, "PBEsol": -1.09, "RPBE": -0.91}, "agreement": "The methods agree on the sign. In r²SCAN, PBEsol and RPBE that flux has a lower activation energy along the interface. They span 0.18 eV, or 17% of the largest."}, "log10_rates": {"about": "The common logarithm of (kT/h) exp(−E/kT), per second, with that migration barrier as E. The prefactor is assumed, and entropies and correlation are left out, so it may be off by a few powers of ten. It's for a defect that is already there.", "at_100_C": {"easiest direction": {"r²SCAN": -11.4, "PBEsol": -8.3, "RPBE": -10.1, "spread": 3.1}, "perfect crystal": {"r²SCAN": -1.3, "PBEsol": -0.5, "RPBE": 0.6, "spread": 1.9}}, "at_400_C": {"easiest direction": {"r²SCAN": -0.3, "PBEsol": 1.4, "RPBE": 0.4, "spread": 1.7}, "perfect crystal": {"r²SCAN": 5.3, "PBEsol": 5.7, "RPBE": 6.3, "spread": 1.0}}}}, "structures": {"of": "the Al vacancy, at the interface, relaxed in r²SCAN", "cell_A": [[8.6688, 5.0049, 0.0], [-8.6688, 5.0049, 0.0], [-0.9895, 0.6145, 26.0755]], "interface_at_z_A": 13.04, "symbols": "Sc Sc Sc Si Si Si Si O O O O O O O O Al Al Al Al Al Al Al Al Al Sc Sc Sc Sc Sc Sc Sc Sc Sc Sc Sc Sc Sc Sc Sc O O O O O O O O Si Si Si Si O O O O O O O O Si Si Si Si O O O O O O O O Si Si Si Si O O O O O O O O Si Si Si Si O O O O O O O O Sc Sc Al Al Al Al Al Al Al Al Al Al Al Al Al Al Al Al Al Al Al Al Al Al Al Al Al Al Al Al Al Al Al Al Al Al Al Al Al Al Al Al Al Al Al Al Al Al Al Al Al Al", "lowest_form_A": [[6.62, 5.9, 24.07], [3.77, 0.8, 24.43], [0.77, 5.94, 24.16], [2.35, 1.06, 21.57], [6.81, -1.49, 21.54], [7.24, 3.11, 21.75], [2.38, 6.01, 21.69], [2.1, 2.58, 21.96], [6.52, -0.01, 22.06], [7.32, 4.43, 22.68], [1.9, 7.37, 22.42], [2.56, 5.07, 23.05], [7.75, 2.05, 22.97], [7.21, -2.46, 22.8], [2.21, 0.18, 22.99], [-0.45, 3.31, 24.2], [0.95, 0.93, 24.43], [4.86, -1.76, 24.42], [5.02, 3.24, 24.4], [6.53, 0.67, 23.71], [2.22, 3.28, 23.62], [2.31, 8.43, 23.85], [3.84, 5.72, 24.38], [-0.73, 8.46, 24.28], [1.82, 8.48, 0.45], [7.59, -1.41, 0.4], [4.68, 3.5, 0.65], [4.69, 6.84, 2.92], [1.81, 1.87, 2.89], [7.6, 1.88, 2.89], [7.59, 5.19, 5.27], [4.7, 0.17, 5.27], [1.81, 5.2, 5.26], [1.81, 8.49, 7.63], [7.59, -1.48, 7.63], [4.69, 3.5, 7.64], [4.7, 6.88, 10.1], [1.83, 1.87, 9.88], [7.6, 1.84, 9.91], [3.28, 3.19, 13.82], [-0.45, 5.58, 13.81], [0.24, 0.26, 13.36], [4.02, -2.02, 13.45], [0.67, 3.28, 13.34], [5.32, 1.62, 13.35], [6.1, 6.39, 13.68], [1.09, 7.83, 13.73], [0.22, 4.32, 14.51], [4.33, 2.22, 14.51], [4.82, 6.94, 14.45], [0.43, 9.13, 14.51], [3.66, 0.84, 15.08], [7.79, -1.65, 15.25], [7.7, 3.6, 15.1], [3.77, 5.82, 14.98], [1.37, 4.78, 15.52], [5.22, 2.9, 15.66], [5.29, -2.21, 15.76], [1.3, -0.18, 15.68], [2.64, 0.5, 16.3], [6.68, -1.74, 16.43], [6.62, 3.37, 16.28], [2.69, 5.48, 16.14], [2.41, 1.86, 17.14], [6.48, -0.28, 17.04], [6.34, 4.78, 17.01], [2.3, 6.88, 16.86], [3.25, 4.42, 17.23], [7.16, 2.26, 17.33], [7.18, -2.8, 17.55], [3.27, -0.63, 17.26], [2.81, 3.12, 18.11], [6.99, 0.84, 18.08], [6.98, 5.72, 18.16], [2.82, 7.98, 17.93], [4.05, 2.76, 19.09], [-0.24, 5.41, 18.67], [-0.27, 10.07, 18.57], [4.13, 7.39, 18.66], [1.51, 3.48, 18.98], [5.9, 0.93, 19.26], [6.0, 5.75, 19.45], [1.65, 8.28, 19.0], [0.45, 4.42, 19.75], [4.89, 1.84, 20.13], [4.84, 6.76, 19.95], [0.57, 9.25, 19.69], [3.85, 0.9, 20.95], [-0.65, 3.49, 20.45], [-0.39, 8.26, 20.53], [3.74, 5.99, 20.84], [1.17, 5.38, 20.84], [5.78, 2.76, 21.14], [5.48, -2.08, 20.84], [1.29, 0.37, 20.57], [4.49, -0.13, 12.48], [7.78, -3.12, 12.85], [3.25, 1.0, 0.59], [4.7, -1.47, 0.64], [0.34, 1.06, 0.52], [0.36, 6.04, 0.5], [1.84, 3.59, 0.5], [6.13, 1.06, 0.62], [6.18, 6.02, 0.58], [7.56, 3.56, 0.48], [3.32, 6.02, 0.43], [6.16, -0.66, 2.9], [7.6, -3.13, 2.88], [3.24, -0.66, 2.9], [3.24, 4.37, 2.91], [4.7, 1.85, 2.94], [0.36, 4.36, 2.87], [0.37, 9.38, 2.88], [1.81, 6.86, 2.88], [6.15, 4.37, 2.94], [0.36, 2.69, 5.26], [1.81, 0.18, 5.25], [6.15, -2.32, 5.27], [6.15, 2.68, 5.28], [7.59, 0.18, 5.26], [3.26, 2.69, 5.27], [3.26, 7.68, 5.29], [4.7, 5.19, 5.29], [0.37, 7.7, 5.25], [3.25, 0.99, 7.58], [4.7, -1.5, 7.67], [0.34, 1.0, 7.62], [0.36, 6.01, 7.61], [1.81, 3.56, 7.64], [6.12, 0.99, 7.62], [6.12, 6.02, 7.66], [7.58, 3.53, 7.62], [3.27, 6.01, 7.68], [6.24, -0.71, 10.19], [7.59, -3.19, 9.97], [3.22, -0.69, 9.96], [3.3, 4.33, 10.18], [4.68, 1.75, 9.93], [0.38, 4.34, 10.06], [0.35, 9.35, 9.98], [1.8, 6.74, 10.23], [6.14, 4.39, 10.12], [0.01, 6.69, 12.55], [2.5, 7.93, 12.47], [6.19, 2.45, 12.04], [2.22, 2.98, 12.43], [1.66, 0.35, 12.09]], "top_of_the_easiest_route_A": [[6.62, 5.9, 24.07], [3.77, 0.8, 24.43], [0.77, 5.94, 24.16], [2.35, 1.06, 21.57], [6.81, -1.49, 21.54], [7.24, 3.11, 21.75], [2.38, 6.01, 21.69], [2.1, 2.58, 21.96], [6.52, -0.01, 22.06], [7.32, 4.43, 22.68], [1.9, 7.37, 22.42], [2.56, 5.07, 23.05], [7.75, 2.05, 22.97], [7.21, -2.46, 22.8], [2.21, 0.18, 22.99], [-0.45, 3.31, 24.2], [0.95, 0.93, 24.43], [4.86, -1.76, 24.42], [5.02, 3.24, 24.4], [6.53, 0.67, 23.71], [2.22, 3.28, 23.62], [2.31, 8.43, 23.85], [3.84, 5.72, 24.38], [-0.73, 8.46, 24.28], [1.83, 8.46, 0.45], [7.61, -1.44, 0.42], [4.69, 3.47, 0.66], [4.72, 6.8, 2.93], [1.84, 1.82, 2.9], [7.63, 1.83, 2.9], [7.64, 5.14, 5.28], [4.74, 0.1, 5.3], [1.86, 5.13, 5.27], [1.86, 8.42, 7.64], [7.63, -1.57, 7.7], [4.76, 3.42, 7.69], [4.76, 6.72, 10.17], [1.94, 1.69, 9.94], [7.65, 1.71, 9.88], [3.79, 3.51, 13.82], [0.0, 5.49, 13.66], [-0.16, 0.52, 13.39], [3.65, -1.72, 13.52], [0.7, 2.93, 13.5], [5.45, 1.45, 13.53], [5.47, 6.39, 13.49], [0.93, 8.14, 13.49], [0.27, 4.16, 14.45], [4.44, 2.24, 14.55], [4.37, 7.12, 14.42], [0.2, 9.3, 14.39], [3.38, 1.06, 14.96], [7.5, -1.57, 14.95], [7.58, 3.56, 15.05], [3.32, 6.02, 14.97], [1.19, 4.54, 15.72], [5.24, 2.64, 15.89], [5.12, -2.19, 15.69], [1.08, -0.02, 15.57], [2.47, 0.55, 16.21], [6.54, -1.7, 16.28], [6.63, 3.3, 16.34], [2.46, 5.42, 16.22], [2.35, 1.8, 17.22], [6.46, -0.25, 16.96], [6.33, 4.73, 17.0], [2.07, 6.76, 17.06], [3.24, 4.37, 17.19], [7.29, 2.25, 17.38], [7.12, -2.8, 17.33], [3.09, -0.72, 16.98], [2.82, 3.09, 18.11], [7.01, 0.81, 18.07], [6.93, 5.77, 18.07], [2.7, 8.0, 17.89], [4.08, 2.74, 19.06], [-0.25, 5.31, 18.66], [-0.33, 10.19, 18.58], [4.05, 7.54, 18.63], [1.56, 3.48, 19.03], [5.9, 0.9, 19.23], [5.92, 5.86, 19.32], [1.61, 8.43, 18.98], [0.47, 4.39, 19.77], [4.9, 1.81, 20.11], [4.78, 6.86, 19.9], [0.5, 9.35, 19.68], [3.84, 0.89, 20.92], [-0.64, 3.46, 20.46], [-0.43, 8.31, 20.5], [3.7, 6.04, 20.79], [1.15, 5.39, 20.85], [5.79, 2.73, 21.13], [5.47, -2.06, 20.83], [1.23, 0.44, 20.6], [4.38, 0.03, 12.44], [7.23, -2.91, 12.97], [3.27, 0.97, 0.6], [4.72, -1.49, 0.65], [0.36, 1.03, 0.53], [0.38, 6.01, 0.51], [1.85, 3.56, 0.51], [6.15, 1.03, 0.62], [6.19, 6.0, 0.58], [7.57, 3.53, 0.49], [3.33, 6.0, 0.44], [6.19, -0.71, 2.92], [7.63, -3.18, 2.89], [3.27, -0.7, 2.92], [3.27, 4.32, 2.92], [4.73, 1.79, 2.96], [0.39, 4.32, 2.88], [0.4, 9.33, 2.89], [1.84, 6.81, 2.89], [6.18, 4.32, 2.95], [0.4, 2.63, 5.28], [1.85, 0.13, 5.27], [6.2, -2.39, 5.3], [6.19, 2.62, 5.3], [7.64, 0.11, 5.28], [3.29, 2.62, 5.29], [3.3, 7.62, 5.29], [4.75, 5.13, 5.32], [0.42, 7.63, 5.26], [3.3, 0.92, 7.61], [4.76, -1.62, 7.7], [0.4, 0.92, 7.65], [0.44, 5.91, 7.63], [1.85, 3.43, 7.63], [6.17, 0.9, 7.64], [6.2, 5.93, 7.7], [7.65, 3.44, 7.62], [3.32, 5.93, 7.7], [6.32, -0.85, 10.39], [7.73, -3.32, 10.12], [3.33, -0.81, 9.95], [3.18, 4.28, 9.99], [4.76, 1.71, 10.02], [0.46, 4.24, 10.08], [0.4, 9.23, 10.01], [1.83, 6.7, 10.17], [6.28, 4.27, 10.14], [0.11, 6.7, 12.44], [4.38, 4.14, 12.27], [2.3, 8.25, 12.26], [6.28, 2.33, 12.13], [1.3, 1.52, 12.57]]}, "run_times": ["search for forms and paths on the learned potential PET-MAD (147 atoms): 9,589 s on 16 vCPUs (AMD EPYC).", "r²SCAN relaxations of forms, paths and saddles in the DFT code, 25 runs (107 to 147 atoms): 150 to 2,420 s each on 8 vCPUs (AMD EPYC, AMD EPYC 9755, Intel Xeon).", "search for forms and paths on the learned potential PET-MAD, 7 runs (107 to 147 atoms): 2 to 563 s each on 8 vCPUs (AMD EPYC).", "r²SCAN single point, with a search for lower electronic states, in the DFT code, 17 runs (147 to 148 atoms): 310 to 1,338 s each on 16 vCPUs (AMD EPYC, AMD EPYC 9755, Intel Xeon, Intel Xeon 6975P-C, Intel Xeon Platinum 8375C).", "PBEsol stresses of the perfect crystal, for its lattice, in the DFT code (4 atoms): 5 s on 16 vCPUs (AMD EPYC).", "PBEsol single point, with a search for lower electronic states, in the DFT code, 3 runs (147 to 148 atoms): 256 to 326 s each on 16 vCPUs (AMD EPYC, Intel Xeon).", "RPBE stresses of the perfect crystal, for its lattice, in the DFT code (4 atoms): 5 s on 16 vCPUs (AMD EPYC).", "RPBE single point, with a search for lower electronic states, in the DFT code, 3 runs (147 to 148 atoms): 214 to 303 s each on 16 vCPUs (AMD EPYC, Intel Xeon).", "r²SCAN single point, with a search for lower electronic states, in the DFT code, 9 runs (107 to 108 atoms): 239 to 910 s each on 8 vCPUs (AMD EPYC, Intel Xeon).", "PBEsol single point, with a search for lower electronic states, in the DFT code, 3 runs (107 to 108 atoms): 126 to 174 s each on 8 vCPUs (AMD EPYC).", "RPBE single point, with a search for lower electronic states, in the DFT code, 3 runs (107 to 108 atoms): 112 to 151 s each on 8 vCPUs (AMD EPYC)."]}